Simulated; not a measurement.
{"material": "I4/m XeIF₇(112) on F-43m ScNiBi(110)", "family": "junctions of semiconductors and insulators", "design": {"substrate": "ScNiBi", "film": "XeIF7", "fit": 1}, "method": "Our DFT code. r²SCAN+rVV10 with PAW at 480 eV and a dipole correction, on two stoichiometric slabs that meet at one interface, in vacuum. A metal's slab is about 12 Å thick, and another's about 18 to 22 Å, or less in the densest crystals. The learned potential PET-MAD, with D3, thins the strained film, relaxes each slab's far face, and searches the placings of a few stored endings. It moves a magnetic metal, and some other magnets, only as a whole, and those thin as a usual metal does. For up to three pairs of endings, DFT then relaxes up to 6 Å on each side of the interface, with the rest of the film rigid, and the same atoms of each slab alone. The values are those of the pair with the highest work of separation less the cost of its two cuts, which is the potential's less what the bare slabs gain in DFT. Band edges are the unstrained bulk crystals' in HSE06, plus spin–orbit shifts from r²SCAN in VASP where an element is as heavy as Cu (in a magnet, only with Se, Br, Te or I). They are lined up by the atoms' potentials in each slab's middle, and followed to the interface along any field there. Where a metal's carriers enter r²SCAN's own bands, they are read just behind the relaxed atoms. The crystals were relaxed once beforehand in VASP's r²SCAN+rVV10, and PET-MAD ranked their faces.", "check_against_measurements": {"summary": "The valence offsets were compared with published measurements on 103 pairs, whatever face was measured, and the conduction offsets on 40, many of them derived from measured gaps. They were 0.91 and 0.93 eV off (root mean square). Half of the valence offsets were within 0.38 eV, but 19 missed by over 1 eV, and the worst by 3.9 eV. Sorted afterwards, those with a face that is said to be made neutral by a partly filled plane, or with a warning of a field, did no better than predicting no change, and those with a gap of over 6 eV were about 1.2 eV off. The work and the dipole are unchecked. About a fifth of the library was added after this comparison: most of its magnets, ordered alloys and semimetals, every crystal of over 24 atoms, and those with Pr, Nd or a noble gas.", "properties": {"valence offset": {"bar": "missed, with a mean error in a change of 0.92 eV, against a bar of 0.35 and 1.76 for predicting no change", "least_change_taken_as_resolved": "0.95 eV"}, "conduction offset": {"bar": "missed, with a mean error in a change of 0.70 eV, against a bar of 0.35 and 1.42 for predicting no change", "least_change_taken_as_resolved": "0.95 eV"}}}, "known_limit": "Our DFT code often warns that a k-mesh, which is shifted off Γ, lacks the crystal's symmetry. For 107 bulk crystals with that warning, the HSE06 gaps were within 0.1 eV of VASP's. Its effect on the slabs is untested.", "no_result": "In the learned potential PET-MAD the two crystals' atoms mix at once, so the search found no abrupt interface.", "run_times": ["r²SCAN+rVV10 potentials and edges of a bulk crystal in our DFT code, 2 runs (3 to 18 atoms): 9 to 10 s each on 16 vCPUs (AMD EPYC).", "HSE06 band edges of a bulk crystal in our DFT code, 2 runs (3 to 18 atoms): 7 to 17 s each on 16 vCPUs (AMD EPYC)."]}